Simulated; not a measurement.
{"material": "I4mm Pb₂ZrTiO₆(100) [perovskite (110)] on F-43m BAs(110)", "family": "junctions of semiconductors and insulators", "design": {"substrate": "BAs", "film": "Pb2ZrTiO6", "fit": 1}, "method": "One abrupt interface between two stoichiometric slabs in vacuum, at 0 K, with the film strained to the substrate. Indices are on the axes of each space group's standard setting. Each crystal was relaxed beforehand in r²SCAN+rVV10 in VASP. The learned potential PET-MAD ranked its faces and endings, and with D3 chose the arrangement, and but for magnetic metals and some other magnets set the film's thinning and inner displacements and each slab's far face, which DFT holds as they are. r²SCAN+rVV10 in our DFT code (PAW, 480 eV, dipole correction) relaxed up to 6 Å on each side of the interface, and the same atoms of each slab alone, for up to three pairs of endings. The values are those of the pair with the highest work of separation less the cost of its two cuts, which is the potential's less what the bare slabs gain in DFT. That pair's bare film is then compared, by its shape, with a table, made once beforehand, of the substrates that this library's calculations relaxed for the same cut of its face. Here the most like of them lies clearly above the lowest in a cell that tiles this one, of those with no more paired anions. So the film is also started from that lowest slab, strained to fit, and relaxed and run in the same way as the search's. It ends 0.29 J/m² lower, so the work of separation, the film's bare levels and the dipole are that film's. The field that carries the film's band edges to the interface in the joined cell is still fitted with the search's own film. Band edges are those of the unstrained bulk crystals in HSE06, plus any spin–orbit shift, lined up by the atoms' potentials in each slab's middle, and followed to the interface along any field there. The spin–orbit shifts of Pb₂ZrTiO₆ are HSE06's own, on that build. They're how far the whole zone's edges move, against the mean potential, when the coupling is turned on. The spin–orbit shifts of BAs are from r²SCAN in VASP.", "check_against_measurements": {"summary": "The valence offsets were compared with published measurements on 103 pairs, whatever face was measured, and the conduction offsets on 40, many of them derived from measured gaps. They were 0.91 and 0.93 eV off (root mean square). Half of the valence offsets were within 0.38 eV, but 19 missed by over 1 eV, and the worst by 3.9 eV. Sorted afterwards, those with a face that is said to be made neutral by a partly filled plane, or with a warning of a field, did no better than predicting no change, and those with a gap of over 6 eV were about 1.2 eV off. The work and the dipole are unchecked. About a fifth of the library was added after this comparison: most of its magnets, ordered alloys and semimetals, every crystal of over 24 atoms, and those with Pr, Nd or a noble gas.", "properties": {"valence offset": {"bar": "missed, with a mean error in a change of 0.92 eV, against a bar of 0.35 and 1.76 for predicting no change", "least_change_taken_as_resolved": "0.95 eV"}, "conduction offset": {"bar": "missed, with a mean error in a change of 0.70 eV, against a bar of 0.35 and 1.42 for predicting no change", "least_change_taken_as_resolved": "0.95 eV"}}}, "known_limit": "Our DFT code often warns that a k-mesh, which is shifted off Γ, lacks the crystal's symmetry. For 107 bulk crystals with that warning, the HSE06 gaps were within 0.1 eV of VASP's. Its effect on the slabs is untested.", "warnings": ["Pb₂ZrTiO₆ is a small ordered cell, which stands for a crystal whose mixed atoms are usually disordered. Its gap and band edges may differ from a random one's by a few tenths of an eV.", "Nothing tests how far the two crystals would react in time, or whether this interface could be grown. Other faces, endings or oxygen contents can give very different values."], "caution": "Some of these results are doubtful; see the notes after them.", "substrate": {"formula": "BAs", "space_group": "F-43m", "lattice_lengths_A": [4.78, 4.78, 4.78], "face": "(110)", "cells_in_the_ending": 1, "outer_planes_before_relaxing": "BAs, BAs at 1.7 Å", "on_the_relaxed_bare_face": "each element's outermost atom lies at a depth of 0.0 Å for As and 0.5 Å for B", "hse06_gap_eV": 1.75, "r2scan_rvv10_gap_without_spin_orbit_coupling_eV": 1.34, "spin_orbit_coupling_included": true, "bare_ionisation_energy_eV": 5.45, "bare_electron_affinity_eV": 3.7}, "film": {"formula": "Pb2ZrTiO6", "space_group": "I4mm", "lattice_lengths_A": [5.683, 5.683, 8.287], "face": "(100)", "cells_in_the_ending": 1, "outer_planes_before_relaxing": "O₂, Pb₂ZrTiO₂ at 1.5 Å, O₄ at 2.9 Å (the cut goes through a plane of O₄, and leaves it partly filled, with O₂)", "on_the_relaxed_bare_face": "each element's outermost atom lies at a depth of 0.0 Å for Pb, 0.4 Å for O, 1.7 Å for Zr and 2.2 Å for Ti", "note": "The lattice lengths are the unstrained crystal's, and the bare levels the strained film's.", "hse06_gap_eV": 3.11, "r2scan_rvv10_gap_without_spin_orbit_coupling_eV": 2.58, "spin_orbit_coupling_included": true, "bare_ionisation_energy_eV": 5.41, "bare_electron_affinity_eV": 2.3}, "fit": "1 cell of Pb₂ZrTiO₆(100) on 3 of BAs(110), with [010] along [1-1-2], in 48.5 Å² and 154 atoms; the film is strained by +3.0% and −0.1% in the plane and −0.6% along its normal", "values": {"valence_offset_eV": -2.56, "conduction_offset_eV": -1.2, "work_of_separation_J_per_m2": 1.68, "shortest_distance_across_A": 1.43, "interface_dipole_eV": -2.6, "alignment": "staggered (type II), with the lower conduction edge in Pb₂ZrTiO₆ and the higher valence edge in BAs"}, "standard_errors": {}, "definitions": {"valence_offset_eV": "The film's valence edge less the substrate's.", "conduction_offset_eV": "The film's conduction edge less the substrate's.", "work_of_separation_J_per_m2": "The energy to part the interface into two relaxed slabs, with the film still strained.", "shortest_distance_across_A": "The shortest distance between an atom of the substrate and one of the film.", "interface_dipole_eV": "How far joining raises the film's levels against the substrate's, from where a common vacuum level puts them."}, "search": ["the learned potential PET-MAD, with D3's dispersion, relaxed 32 placings, and has a work of separation of 2.01 J/m² for this one, against its own bare slabs", "BAs ends, before relaxing and in one cell of its face, in BAs, BAs at 1.7 Å", "Pb₂ZrTiO₆ ends, before relaxing and in one cell of its face, in O₂, Pb₂ZrTiO₂ at 1.5 Å, O₄ at 2.9 Å (the cut goes through a plane of O₄, and leaves it partly filled, with O₂)", "Pb₂ZrTiO₆'s indices are on its ordered cell's axes, and its (100) is the (110) face of its parent perovskite"], "other_endings": [], "bonding": "shortest distance across 1.43 Å (O–B, the film's atom first); contacts within 1.17 times their covalent radii and 0.7 Å of both atoms' shortest: O–B 4.1 per nm² at 1.43–1.44 Å, Pb–As 4.1 per nm² at 2.83–3.09 Å, Zr–As 2.1 per nm² at 2.84 Å, Ti–As 2.1 per nm² at 2.98 Å", "structure": {"cell_A": [[3.38, 4.78, 0.0], [-6.761, 4.78, 0.0], [0.0, 0.0, 56.0]], "symbols": "B As B As B As B As B As B As B As B As B As B As B As B As B As B As B As B As B As B As B As B As B As B As B As B As B As B As B As B As B As B As B As B As B As B As B As B As B As B As B As B As B As B As O O Pb Pb Zr Ti O O O O O O Pb Pb Zr Ti O O O O O O Pb Pb Zr Ti O O O O O O Pb Pb Zr Ti O O O O O O Pb Pb Zr Ti O O O O O O Pb Pb Zr Ti O O O O O O Pb Pb Zr Ti O O O O", "substrate_atoms": 84, "positions_from_the_learned_potential_A": [[-1.69, 6.9, 7.1], [-3.38, 5.9, 6.58], [-3.38, 9.56, 8.4], [-5.07, 3.61, 8.42], [-1.69, 7.16, 10.12], [-3.38, 5.97, 10.1], [-3.38, 4.78, 11.8], [-1.69, 8.37, 11.8], [-1.69, 7.17, 13.49], [-3.38, 5.98, 13.49], [-3.38, 4.78, 15.18], [-5.07, 3.59, 15.18], [-1.69, 7.17, 16.87], [-3.38, 5.98, 16.87], [-3.38, 9.56, 18.56], [-5.07, 3.59, 18.56], [-1.69, 7.17, 20.25], [-3.38, 5.98, 20.25], [-3.38, 4.78, 21.94], [-5.07, 3.59, 21.94], [-1.69, 7.17, 23.63], [-3.38, 5.98, 23.63], [-3.39, 4.78, 25.3], [-1.69, 8.36, 25.28], [-1.67, 7.12, 26.92], [-3.39, 6.02, 27.0], [-3.38, 4.5, 28.29], [-1.7, 8.32, 28.54], [-5.07, 6.9, 7.1], [-0.0, 1.12, 6.58], [-0.0, 4.78, 8.4], [1.69, 3.61, 8.42], [-5.07, 7.16, 10.12], [0.0, 1.19, 10.1], [0.0, 0.0, 11.8], [1.69, 3.59, 11.8], [1.69, 2.39, 13.49], [0.0, 1.2, 13.49], [0.0, 0.0, 15.18], [1.69, 3.59, 15.18], [-5.07, 7.17, 16.87], [0.0, 1.2, 16.87], [-0.0, 4.78, 18.56], [1.69, 3.59, 18.56], [1.69, 2.39, 20.25], [0.0, 1.2, 20.25], [0.0, 0.0, 21.94], [1.69, 3.59, 21.94], [-5.07, 7.17, 23.63], [-0.0, 1.2, 23.63], [-6.74, 4.8, 25.33], [1.71, 3.6, 25.32], [1.69, 2.47, 27.06], [0.03, 1.24, 27.01], [-6.63, 4.89, 28.73], [1.74, 3.65, 28.81], [-1.69, 2.12, 7.1], [-0.0, 5.9, 6.58], [-3.38, 4.78, 8.4], [-1.69, 3.61, 8.42], [-1.69, 2.38, 10.12], [0.0, 5.97, 10.1], [0.0, 4.78, 11.8], [-1.69, 3.59, 11.8], [-1.69, 2.39, 13.49], [0.0, 5.98, 13.49], [0.0, 4.78, 15.18], [-1.69, 3.59, 15.18], [-1.69, 2.39, 16.87], [0.0, 5.98, 16.87], [-3.38, 4.78, 18.56], [-1.69, 3.59, 18.56], [-1.69, 2.39, 20.25], [0.0, 5.98, 20.25], [0.0, 4.78, 21.94], [-1.69, 3.59, 21.94], [-1.69, 2.39, 23.63], [-0.0, 5.98, 23.63], [-0.01, 4.75, 25.31], [-1.7, 3.57, 25.31], [-1.72, 2.31, 26.96], [-0.03, 5.91, 26.99], [-0.13, 4.76, 28.77], [-1.73, 3.43, 28.67], [-3.81, 8.68, 49.13], [-2.18, 3.71, 49.42], [-5.15, 3.77, 48.06], [-1.62, 1.66, 48.43], [-4.84, 7.38, 48.13], [-1.92, 4.68, 47.99], [0.02, 3.21, 48.05], [-3.39, 5.84, 48.09], [-2.41, 3.43, 46.72], [-0.65, 5.72, 46.88], [-4.26, 8.1, 46.43], [-5.94, 5.56, 46.83], [-0.02, 3.76, 45.44], [-3.36, 6.23, 45.21], [-0.0, 7.07, 45.3], [-0.02, 0.02, 45.34], [-1.75, 8.06, 45.4], [1.78, 5.74, 45.29], [-4.07, 8.14, 43.94], [-5.85, 5.66, 43.9], [-2.38, 3.35, 43.85], [-0.78, 5.67, 43.89], [-5.28, 3.75, 42.49], [-1.74, 1.46, 42.49], [1.65, 2.34, 42.48], [-1.73, 4.77, 42.49], [-0.05, 3.33, 42.48], [-3.29, 5.7, 42.48], [-2.38, 3.35, 41.12], [-0.78, 5.66, 41.08], [-4.07, 8.13, 41.02], [-5.85, 5.67, 41.06], [-0.21, 3.75, 39.67], [-3.43, 6.24, 39.66], [-0.04, 7.12, 39.66], [3.34, 4.77, 39.66], [-1.74, 8.11, 39.65], [1.78, 5.7, 39.66], [-4.07, 8.14, 38.29], [-5.85, 5.66, 38.25], [-2.38, 3.35, 38.2], [-0.78, 5.67, 38.24], [-5.28, 3.75, 36.84], [-1.74, 1.46, 36.84], [1.65, 2.34, 36.83], [-1.73, 4.77, 36.84], [-0.05, 3.33, 36.83], [-3.29, 5.7, 36.84], [-2.38, 3.35, 35.47], [-0.78, 5.66, 35.43], [-4.2, 8.1, 35.27], [-5.95, 5.63, 35.44], [0.03, 3.76, 34.08], [-3.37, 6.2, 34.04], [0.01, 7.13, 34.03], [3.33, 4.74, 34.01], [-1.78, 8.05, 34.1], [1.72, 5.67, 33.95], [-4.09, 8.09, 32.53], [-5.79, 5.6, 32.69], [-2.68, 3.35, 32.34], [-0.92, 5.69, 32.68], [-1.84, 8.27, 31.4], [-1.77, 1.41, 31.0], [1.53, 2.18, 31.22], [-1.71, 4.77, 31.32], [-0.12, 3.25, 31.53], [-3.25, 5.76, 31.07], [-0.51, 5.48, 29.95], [0.46, 0.8, 29.94]], "relaxed_positions_A": [[-1.69, 6.9, 7.1], [-3.38, 5.9, 6.58], [-3.38, 9.56, 8.4], [-5.07, 3.61, 8.42], [-1.69, 7.16, 10.12], [-3.38, 5.97, 10.1], [-3.38, 4.78, 11.8], [-1.69, 8.37, 11.8], [-1.69, 7.17, 13.49], [-3.38, 5.98, 13.49], [-3.38, 4.78, 15.18], [-5.07, 3.59, 15.18], [-1.69, 7.17, 16.87], [-3.38, 5.98, 16.87], [-3.38, 9.56, 18.56], [-5.07, 3.59, 18.56], [-1.69, 7.17, 20.25], [-3.38, 5.98, 20.25], [-3.38, 4.78, 21.94], [-5.07, 3.59, 21.94], [-1.69, 7.17, 23.63], [-3.38, 5.98, 23.63], [-3.39, 4.77, 25.3], [-1.69, 8.37, 25.29], [-1.67, 7.12, 26.92], [-3.39, 6.03, 27.0], [-3.38, 4.52, 28.3], [-1.7, 8.32, 28.58], [-5.07, 6.9, 7.1], [-0.0, 1.12, 6.58], [-0.0, 4.78, 8.4], [1.69, 3.61, 8.42], [-5.07, 7.16, 10.12], [0.0, 1.19, 10.1], [0.0, 0.0, 11.8], [1.69, 3.59, 11.8], [1.69, 2.39, 13.49], [0.0, 1.2, 13.49], [0.0, 0.0, 15.18], [1.69, 3.59, 15.18], [-5.07, 7.17, 16.87], [0.0, 1.2, 16.87], [0.0, 4.78, 18.56], [1.69, 3.59, 18.56], [1.69, 2.39, 20.25], [0.0, 1.2, 20.25], [0.0, 0.0, 21.94], [1.69, 3.59, 21.94], [-5.07, 7.17, 23.63], [0.0, 1.2, 23.63], [-6.75, 4.8, 25.33], [1.7, 3.6, 25.33], [1.69, 2.48, 27.06], [0.03, 1.24, 27.01], [-6.62, 4.91, 28.74], [1.75, 3.67, 28.83], [-1.69, 2.12, 7.1], [-0.0, 5.9, 6.58], [-3.38, 4.78, 8.4], [-1.69, 3.61, 8.42], [-1.69, 2.38, 10.12], [0.0, 5.97, 10.1], [0.0, 4.78, 11.8], [-1.69, 3.59, 11.8], [-1.69, 2.39, 13.49], [0.0, 5.98, 13.49], [0.0, 4.78, 15.18], [-1.69, 3.59, 15.18], [-1.69, 2.39, 16.87], [0.0, 5.98, 16.87], [-3.38, 4.78, 18.56], [-1.69, 3.59, 18.56], [-1.69, 2.39, 20.25], [0.0, 5.98, 20.25], [0.0, 4.78, 21.94], [-1.69, 3.59, 21.94], [-1.69, 2.39, 23.63], [0.0, 5.98, 23.63], [-0.01, 4.76, 25.31], [-1.7, 3.57, 25.31], [-1.73, 2.31, 26.95], [-0.03, 5.91, 27.01], [-0.16, 4.77, 28.8], [-1.74, 3.43, 28.7], [-3.8, 8.66, 49.16], [-2.16, 3.69, 49.46], [-5.13, 3.75, 48.09], [-1.6, 1.64, 48.47], [-4.82, 7.36, 48.17], [-1.9, 4.65, 48.03], [0.04, 3.18, 48.08], [-3.37, 5.82, 48.12], [-2.4, 3.41, 46.76], [-0.64, 5.7, 46.92], [-4.24, 8.08, 46.47], [-5.93, 5.53, 46.87], [-0.0, 3.74, 45.47], [-3.35, 6.21, 45.24], [0.01, 7.05, 45.33], [-0.01, -0.0, 45.37], [-1.73, 8.04, 45.43], [1.79, 5.71, 45.33], [-4.06, 8.11, 43.98], [-5.83, 5.64, 43.94], [-2.37, 3.33, 43.88], [-0.76, 5.64, 43.92], [-5.27, 3.73, 42.53], [-1.72, 1.43, 42.52], [1.67, 2.32, 42.52], [-1.71, 4.75, 42.52], [-0.03, 3.3, 42.51], [-3.28, 5.68, 42.52], [-2.37, 3.33, 41.15], [-0.76, 5.64, 41.11], [-4.06, 8.11, 41.05], [-5.83, 5.64, 41.1], [-0.2, 3.73, 39.7], [-3.41, 6.21, 39.7], [-0.02, 7.1, 39.69], [3.36, 4.75, 39.7], [-1.72, 8.08, 39.69], [1.79, 5.68, 39.69], [-4.06, 8.11, 38.33], [-5.83, 5.64, 38.29], [-2.37, 3.33, 38.23], [-0.76, 5.64, 38.27], [-5.27, 3.73, 36.88], [-1.72, 1.43, 36.87], [1.67, 2.32, 36.87], [-1.71, 4.75, 36.87], [-0.03, 3.3, 36.86], [-3.28, 5.68, 36.87], [-2.37, 3.33, 35.5], [-0.76, 5.64, 35.46], [-4.2, 8.08, 35.33], [-5.95, 5.6, 35.5], [0.1, 3.73, 34.08], [-3.37, 6.19, 34.02], [0.01, 7.12, 34.07], [3.36, 4.71, 34.04], [-1.77, 8.05, 34.2], [1.73, 5.64, 34.0], [-4.09, 8.06, 32.59], [-5.78, 5.57, 32.73], [-2.66, 3.32, 32.37], [-0.93, 5.67, 32.74], [-1.78, 8.21, 31.4], [-1.74, 1.39, 31.01], [1.54, 2.16, 31.22], [-1.68, 4.74, 31.37], [-0.09, 3.25, 31.57], [-3.25, 5.73, 31.14], [-0.53, 5.49, 29.99], [0.48, 0.84, 29.94]], "largest_force_eV_per_A": 0.043}, "notes_on_the_results": {"warnings": ["The slab of Pb₂ZrTiO₆ carries a field, by which its levels are put 0.12 eV higher at the interface than in its middle. The values are less sure for that.", "In the slab of Pb₂ZrTiO₆, the elements' potentials have shifted from the bulk's by amounts that differ by 0.30 eV, and their mean places its edges.", "Pb₂ZrTiO₆'s bare levels, and so the dipole, are those of its partly filled plane, and may be far from a real surface's. So may the line-up, where the crystals hardly bond.", "Alone, the slab of Pb₂ZrTiO₆ has rearranged, moving an atom of O by 2.9 Å. Its bare levels are that slab's, and the work is measured against it.", "In the joined cell, through much of the slab of Pb₂ZrTiO₆, some distances between neighbours have changed by about 0.3 Å beyond any strain, so it may no longer have the structure that is named.", "The joined cell is the search's own, and wasn't started again from the lower bare film, so it may not be the lowest. A lower one would have a higher work, and could have another line-up and dipole.", "The comparison with measurements had each search's own bare slabs and joined cell, so it doesn't test a work that is found this way.", "The comparison with measurements had no search of the whole zone, and took every spin–orbit shift from r²SCAN, so it doesn't test how the edges of Pb₂ZrTiO₆ are found here."]}, "run_times": ["structure search with the learned potential PET-MAD and D3 (154 atoms): 572 s on 16 vCPUs (AMD EPYC).", "r²SCAN+rVV10 potentials and edges of a bulk crystal in our DFT code, 2 runs (2 to 10 atoms): 4 to 7 s each on 16 vCPUs (AMD EPYC).", "HSE06 band edges of a bulk crystal in our DFT code, 2 runs (2 to 10 atoms): 8 to 39 s each on 16 vCPUs (Intel Xeon).", "r²SCAN+rVV10 relaxation of a slab in our DFT code, 3 runs (70 to 154 atoms): 51 to 655 s each on 16 vCPUs (AMD EPYC).", "r²SCAN+rVV10 single point of a slab in our DFT code, 3 runs (70 to 154 atoms): 38 to 212 s each on 16 vCPUs (AMD EPYC).", "r²SCAN+rVV10 relaxation of the film that starts from the table's slab in our DFT code (70 atoms): 176 s on 16 vCPUs (Intel Xeon).", "r²SCAN+rVV10 single point of the film that starts from the table's slab in our DFT code (70 atoms): 54 s on 16 vCPUs (Intel Xeon).", "HSE06 band edges of BAs, at listed points and over the zone, in our DFT code (2 atoms): 9 s on 16 vCPUs (AMD EPYC).", "HSE06 band edges of Pb₂ZrTiO₆, at listed points and over the zone, in our DFT code (10 atoms): 21 s on 16 vCPUs (AMD EPYC).", "HSE06 band edges of Pb₂ZrTiO₆ over the zone, without and with spin–orbit coupling, each started from r²SCAN, in our DFT code (10 atoms): 351 s on 16 vCPUs (Intel Xeon)."]}